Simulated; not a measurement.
{"formula": "Fr2ZrBr6", "space_group": "Fm-3m", "property": "relaxed structure and formation energy", "method": {"name": "r²SCAN+rVV10", "program": "dft", "known_error": "On compounds with a large volume per atom in our tests, it missed measured formation enthalpies by 0.06 eV per atom and volumes by 1.7% on average."}, "notes": ["A learned potential took the relaxation's first steps, and DFT finished it. No distortion of lower symmetry was looked for, except any that an order of spins or orbitals brings, so the crystal may be unstable against one.", "The values with spin–orbit coupling rest on a further run, with no atom moved. All the others leave it out.", "The hull is built from a list of measured and predicted phases of these elements, in the same method. Most of those were relaxed by a learned potential and then loosely by DFT, which in a few left the potential's cell as it was.", "Our list of phases has no other structure of this formula, so none was compared.", "Nearly all the compounds of Fr from which the hull is built are copies of like elements' compounds, so a missing competing phase is likelier than usual.", "Francium has no stable isotope, so this crystal is radioactive.", "The gap of a halide in r²SCAN+rVV10 is typically 25 to 35% too narrow, by our tests."], "values": {"formation_energy_eV_per_atom": -1.901, "energy_above_hull_meV_per_atom": 0, "band_gap_eV": 3.14, "gap_is_direct": false, "least_direct_gap_eV": 3.16, "density_g_per_cm3": 5.22, "volume_Å3_per_atom": 35.96, "magnetic_order": "none", "formation_energy_with_spin_orbit_eV_per_atom": -1.898, "band_gap_with_spin_orbit_eV": 3.05, "least_direct_gap_with_spin_orbit_eV": 3.1, "dimensions_of_bonding": 3, "is_polar": false, "nearest_neighbours_Å": {"Zr–Br": 2.64, "Fr–Br": 3.85}, "neighbours": {"Fr": "12 Br at 3.85 Å [FrBr₁₂ cuboctahedron]", "Zr": "6 Br at 2.64 Å [ZrBr₆ octahedron]", "Br": "1 Zr at 2.64 Å and 4 Fr at 3.85 Å"}, "lowest_mixture_of_other_formulas": [{"formula": "FrZr2Br9", "space_group": "P2/c", "share_of_atoms": 0.667, "formation_energy_eV_per_atom": -1.702, "structure_is_by_analogy": true}, {"formula": "FrBr", "space_group": "Pm-3m", "share_of_atoms": 0.333, "formation_energy_eV_per_atom": -1.992, "structure_is_by_analogy": true}], "energy_above_that_mixture_meV_per_atom": -102}, "structure": {"cell": {"a": 10.899}, "sites": [["Fr", "8c", 0.25, 0.25, 0.25], ["Zr", "4a", 0, 0, 0], ["Br", "24e", 0.2418, 0, 0]], "relaxed_in": "r²SCAN+rVV10", "before_relaxation": {"source": "a guess, made by putting other elements into another crystal's structure, with its cell estimated from like compounds, by learned potentials and a fit to DFT's volumes", "space_group": "Fm-3m", "cell": {"a": 11.064}, "sites": [["Fr", "8c", 0.25, 0.25, 0.25], ["Zr", "4a", 0, 0, 0], ["Br", "24e", 0.2411, 0, 0]]}}, "notes_on_the_results": {"notes": ["The formation energy is relative to bcc Fr (a calculated form, as the solid has never been made), ω-Zr (lower in r²SCAN+rVV10 than its usual form) and solid Br₂.", "The relaxed crystal is itself among the listed phases, one built by analogy with a form of Cs₂HfBr₆.", "No moments survive from a start with parallel spins.", "The band gap is indirect, from Γ to X. The least direct gap lies at X."]}, "run_times": {"relaxation_and_ground_state": ["The learned potential PET-MAD, first guess at the structure, which DFT may not use (9 atoms): 12 s on 4 vCPUs (AMD EPYC).", "r²SCAN+rVV10 single point, 2 runs (9 atoms, 3×3×3 k-mesh): 10 s and 43 s (spin-polarised) on 4 vCPUs (Intel Xeon).", "r²SCAN+rVV10 relaxation (9 atoms, 3×3×3 k-mesh, 5 steps): 39 s on 4 vCPUs (Intel Xeon).", "r²SCAN+rVV10 relaxation (9 atoms, 5×5×5 k-mesh, 2 steps): 15 s on 16 vCPUs (Intel Xeon).", "r²SCAN+rVV10 single point with band energies, 2 runs (9 atoms, 3×3×3 k-mesh): 10 s (bands at 5 k-points) and 13 s (bands at 21 k-points) on 4 vCPUs (Intel Xeon).", "r²SCAN+rVV10+SOC single point with band energies (9 atoms, 3×3×3 k-mesh, bands at 9 k-points): 40 s on 16 vCPUs (Intel Xeon).", "Together these used 23 vCPU-minutes."]}}